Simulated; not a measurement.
{"reaction": "GaF3 + SiHCl → Ga(SiHClF)F2", "what": "Insertion in the gas: SiHCl inserts into the Ga–F bond.", "about": "One reaction of two uncharged molecules in the gas. The first is a precursor for atomic layer or chemical vapour deposition, a fragment of one or the product of its earlier exchanges, and the other a co-reactant, etchant, by-product or radical that it may meet. Such reactions run where doses overlap, and are only analogues of those on a surface. The reaction was listed by rule, so the same pair may react faster in another way, and its molecules may never have been made. Each is taken as a monomer, though some, such as BH3 and many of Al's, dimerise. Formulas show which atoms are joined, and no multiple bonds.", "method": {"program": "PySCF 2.15.1, in Gaussian basis sets with density fitting. Elements beyond Kr have scalar-relativistic core potentials, and lighter ones no relativity.", "search": "The learned potential OrbMol-v2 searched each molecule's shapes, conformers and spins. It sought the path from random guesses with the bonds half made, and by drawing the free molecules together, and followed each saddle down on both sides. Isomers of one complex are taken to interconvert freely.", "structures": "The lowest few forms of each molecule and the lowest path's saddles were relaxed in ωB97X-D3(BJ), in def2-TZVP with def2-SVP on C and H. So were that path's intermediates, and the reactants' complex and the deepest one where the potential binds them by over 34 kJ/mol, in one whole spin. That functional also gave the harmonic vibrations (by finite differences), the dipoles, the Mayer bond orders and the Hirshfeld charges, whose free atoms are spherical, spin-restricted Hartree–Fock ones.", "energies": "Single points on those structures in def2-TZVPD, with no counterpoise correction. ωB97M-V is the main method, and each molecule has the spin that is lowest in it. Open shells are unrestricted, and so is a singlet saddle, pair's complex or molecule with a partly filled d shell, where ωB97X-D3(BJ) finds that lower. Those states were tested for stability only in that functional, from which the others start. The d⁰ molecules of Cr, Ru and Os were tested too, unless a doubt says otherwise, but are taken as open shells only where all four functionals prefer that by 8 kJ/mol or more, since exact exchange favours it. Other singlet molecules are restricted and untested. r²SCAN has no exact exchange, and usually puts barriers too low. Spin–orbit coupling is left out, but for the levels of free O, OH and halogen atoms, which are from separate first-order PBE0 runs in our DFT code.", "CCSD(T)": "On restricted Hartree–Fock orbitals with a frozen core, in def2-TZVPP, plus MP2's change on going to def2-QZVPP. It isn't extrapolated to a complete basis. Transition metals' outer s and p shells, and the d shells of Ga to Br and In to I, are correlated in these valence bases with no counterpoise correction, which overbinds their saddles and complexes (by up to 26 kJ/mol, or 39%, in a few tests in MP2).", "thermal_terms": "Ideal gases at 1 bar, of rigid rotors with unscaled harmonic vibrations, each in one conformer. The entropy of modes under about 100 cm⁻¹ is damped by Grimme's formula. All the methods share these terms.", "rates": "Transition-state theory from the free reactants over each saddle, with Eckart's tunnelling. That is in series with their meeting, as hard spheres 5 Å across, and with the products' parting, by detailed balance with such a meeting (or for a single product, with its falling apart at kT/h). They're forward rates, in the limit of high pressure, with any complex in a steady state. An error of 10 kJ/mol changes one eightfold at 300 °C. The shared entropies' error can be tenfold too, and isn't in the spread."}, "known_errors": ["Against measurements on small molecules, ωB97M-V missed three of our five marks. Its reaction enthalpies are off by 7 kJ/mol on average (8%) in 27 cases with no transition metal, which passed, and by 20 (24%) in 14 with one, which missed. Its 16 rates of abstraction are off threefold on average, which passed. Its 12 other rates are off twentyfold, and their changes between like cases by 106%, which missed. The worst are its only two of transition metals: Ti(NMe2)4 with NH3 is ten million times too slow, for no known reason, and Fe(CO)4 with H2, which changes spin, 20,000 times too fast. Its 20 activation energies are off by 7 kJ/mol (42%), which missed. In that order CCSD(T), which lacks that Ti case, is off by 6%, 16%, elevenfold, eightfold and 21%. Four more cases have no calculated rate. Nearly all the rates are of silanes and germanes, and none is of Mo, W, Ru, Rh or Ir, nor of an exchange between centres, a silylation, an addition to an oxo or a transfer of O.", "In 47 random cases with a rate, most of them small, a separate search from other random starts gave one over ten times higher in 1 (2%), by 300,000 times, and over ten times lower in 2.", "DFT refines only the potential's lowest saddle for a stage, unless that fails. "], "molecules": {"GaF3": {"spin": "singlet", "reacting_bonds": ["Ga–F 1.73 Å, order 1.06"], "charges_e": ["Ga +0.83"], "dipole_D": 0.02, "symmetry_number": 6}, "SiHCl": {"spin": "singlet", "dipole_D": 1.05, "symmetry_number": 1}, "Ga(SiHClF)F2": {"spin": "singlet", "reacting_bonds": ["Ga–Si 2.38 Å, order 0.90", "Si–F 1.60 Å, order 1.13"], "charges_e": ["Ga +0.58", "Si +0.35"], "dipole_D": 2.68, "symmetry_number": 1}}, "the_parted_bond_in_the_product": "Ga–F 3.26 Å, order 0.00", "reaction_enthalpy_at_298_K_kJ_mol": {"ωB97M-V": -270.4, "PW6B95-D3(BJ)": -278.0, "PBE0-D3(BJ)": -287.4, "r²SCAN-D4": -294.5, "CCSD(T)": -271.9, "range": "24.1 kJ/mol, 9% of their mean size", "signs": "agree"}, "of_which_zero_point_kJ_mol": 11.8, "reaction_entropy_at_298_K_J_mol_K": -146.5, "ωB97M-V_reaction_free_energy_at_1_bar_kJ_mol": {"100 °C": -215.0, "200 °C": -199.2, "300 °C": -183.5, "400 °C": -167.8}, "paths": [{"whole_spin": "singlet", "tries": 64, "path": "The lowest found. A lower one may exist.", "stages": [{"no_barrier": "On the potential the free reactants can fall together into the product with no barrier. ωB97X-D3(BJ) single points at 26 places on that approach, from +0 to -311 kJ/mol over those molecules in their lowest spins, show none over 4 kJ/mol, though one between two of them wouldn't show, and that functional and basis tend to bind more than ωB97M-V does."}], "lowest_complexes_found": [{"what": "the reactants' complex", "enthalpy_over_the_free_reactants_at_298_K_kJ_mol": {"ωB97M-V": -147.8, "PW6B95-D3(BJ)": -146.4, "PBE0-D3(BJ)": -144.9, "r²SCAN-D4": -150.9, "range": "6.0 kJ/mol, 4% of their mean size", "signs": "agree"}, "entropy_at_298_K_J_mol_K": -152.4, "parting": ["Ga–F 1.94 Å, order 0.47"], "forming": ["Ga–Si 3.04 Å, order 0.03", "Si–F 1.81 Å, order 0.63"], "other_bonds_between_the_two": ["Ga–Cl 2.23 Å, order 0.74"], "charge_on_the_first_reactants_atoms_e": -0.08}]}], "rates": {"no_saddle": "The methods enter only by the reaction's free energy, so their agreement says nothing of the rate's error.", "°C": [100, 200, 300, 400], "log10_rate_constant_cm3_per_molecule_and_s": {"hard spheres": [-9.5, -9.4, -9.4, -9.3]}, "ωB97M-V_log10_chance_per_collision": [0.0, 0.0, 0.0, 0.0], "ωB97M-V_limited_at_300_°C_by": "the reactants' meeting, so this is only a ceiling, and the need to line up can make the real rate far lower"}, "doubts": ["A single product has to lose its energy in collisions, so at a reactor's low pressure the rate can be far lower, or the product may fall apart in another way."], "run_times": ["search over shapes, conformers and spins, with the learned potential OrbMol-v2, 3 runs (3 to 7 atoms): 14 to 22 s each on 4 vCPUs (AMD EPYC, Intel Xeon).", "ωB97X-D3(BJ) relaxations and vibrations, and single points in four functionals, in PySCF, 2 runs (3 to 4 atoms): 33 to 86 s each on 4 vCPUs (AMD EPYC, Intel Xeon).", "ωB97X-D3(BJ) relaxations and vibrations, and single points in four functionals, in PySCF (7 atoms): 363 s on 8 vCPUs (AMD EPYC).", "search for a reaction's path, with the learned potential OrbMol-v2 (7 atoms): 126 s on 16 vCPUs (AMD EPYC).", "ωB97X-D3(BJ) single points along a path, in PySCF (7 atoms): 359 s on 8 vCPUs (AMD EPYC).", "ωB97X-D3(BJ) relaxation of a complex, its vibrations, and single points in four functionals, in PySCF (7 atoms): 325 s on 8 vCPUs (AMD EPYC).", "CCSD(T) in a triple-zeta basis, and MP2 in that and a quadruple-zeta one, in PySCF, 2 runs (3 to 4 atoms): 40 to 91 s each on 4 vCPUs (AMD EPYC, Intel Xeon).", "CCSD(T) in a triple-zeta basis, and MP2 in that and a quadruple-zeta one, in PySCF (7 atoms): 696 s on 8 vCPUs (AMD EPYC)."]}